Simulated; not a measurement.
{"formula": "ZrNi15In4", "space_group": "P4/mmm", "property": "orbital make-up of the electronic states", "method": {"name": "r²SCAN, with Löwdin's projections of the states", "program": "our DFT code", "known_error": "In our tests on 61 crystals, our DFT code and VASP agreed within 0.05 eV on a centre and 1 point on a share nine times in ten, but another choice of orbitals often changes a share by 10 to 60% of itself, and typically moves a centre by 0.1 eV, or by 0.3 for an early metal's d and 0.7 for a metal's p."}, "notes": ["Our DFT code projects the states on free atoms' orbitals, made orthogonal by Löwdin's method, and our own script averages over energy, so counts and shares are approximate.", "A shell's centre is the mean energy of the middle 80% of its filled states, over all its element's atoms, and its marks are the means around their 10% and 90% points. Its count includes its share of the bonds, so a formally empty shell has one too.", "Energies are from the Fermi level, and states are counted down to −12 eV, or −17 for Zr 4d, In 5s and In 5p. A shell may have gaps between its marks, so its centre is a mean and needn't be a level. Weight in a distant band can pull a mark far out, and the centre too.", "Densities of states are of both spins, and are converged to about 5%, except beside narrow peaks and in dips. Those at the Fermi level are averaged over about 0.1 eV, so beside a steep edge they take in its tail.", "The rest of the states lies in shells that aren't named, such as most elements' outer s, or in no orbital, as between the atoms. Most metals' empty p shells aren't projected on, so their neighbours' counts and shares take in part of that weight.", "These states are calculated without spin–orbit coupling, which would split In 5p."], "caution": "The crystal's structure or ground state is in some doubt; see the notes after the results.", "values": {"filled_shells": {"Zr 4d": {"electrons_per_atom": 3.3, "centre_eV": -2.97, "lower_mark_eV": -4.6, "upper_mark_eV": -1.0}, "Ni 3d": {"electrons_per_atom": 8.9, "centre_eV": -1.76, "lower_mark_eV": -3.3, "upper_mark_eV": -0.6}, "In 5s": {"electrons_per_atom": 1.3, "centre_eV": -6.65, "lower_mark_eV": -9.1, "upper_mark_eV": -2.0}, "In 5p": {"electrons_per_atom": 2.5, "centre_eV": -4.04, "lower_mark_eV": -7.1, "upper_mark_eV": -1.7}}, "states_at_the_fermi_level_per_eV_per_atom": 0.69, "mean_states_per_eV_per_atom_in_ranges_from_the_fermi_level": {"−1.5 to 0 eV": 2.16, "−0.3 to 0 eV": 0.67, "0 to 0.3 eV": 0.61, "0 to 1.5 eV": 0.46}, "shares_at_the_fermi_level_percent": {"Ni 3d": 85, "In 5p": 4, "In 5s": 3, "Zr 4d": 1, "the rest": 7}, "states_at_the_fermi_level_per_eV_per_atom_of_its_element": {"Zr 4d": 0.21, "Ni 3d": 0.78, "In 5s": 0.094, "In 5p": 0.14}}, "structure": {"cell": {"a": 3.706, "c": 18.45}, "sites": [["Zr", "1a", 0, 0, 0], ["Ni", "1c", 0.5, 0.5, 0], ["Ni", "2e", 0, 0.5, 0.5], ["Ni", "2h", 0.5, 0.5, 0.2004], ["Ni", "2h", 0.5, 0.5, 0.3996], ["Ni", "4i", 0, 0.5, 0.1002], ["Ni", "4i", 0, 0.5, 0.3], ["In", "2g", 0, 0, 0.2004], ["In", "2g", 0, 0, 0.4]], "relaxed_in": "r²SCAN", "starting_structure": "a guess, made by putting other elements into a known structure and scaling its cell"}, "ground_state": {"method": "r²SCAN", "program": "our DFT code", "energy_above_hull_meV_per_atom": 60, "magnetic_order": "ferromagnetic", "kind_of_order_is_decided_in_this_method": false}, "notes_on_the_results": {"notes": ["Within 1.5 eV of the Fermi level the density of states, per eV and atom and averaged over about 0.1 eV, is highest (3.32) at −1.25 eV. It stays above half of that from −2.48 to −0.53 eV, which reaches beyond those 1.5 eV. Within 1.5 eV of the Fermi level it is lowest (0.29) at +0.75 eV.", "The remaining notes are on the crystal's structure and ground state.", "The magnetic order is undecided, since the lowest states are too close to rank with confidence. DFT often gives a metal weak moments that the real one lacks, so this one's may not be real."]}, "run_times": {"this_property": ["Our DFT code, r²SCAN single point with density of states (20 atoms, 300 k-points, 1,296-point k-mesh for the density of states, spin-polarised): 4.2 min on 16 vCPUs (Intel Xeon)."]}}